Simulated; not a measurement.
{"title": "Ordered monolayers of R–COOH (R = 11-aminoundecyl) on bare Co(0001)", "method": "Plane-wave PAW DFT in VASP 6.6.1, at 0 K with no vibrations. rev-vdW-DF2 relaxed the structures, and r²SCAN+rVV10, optB88-vdW and BEEF-vdW are single points on those. The three vdW-DFs use VASP's recommended PAW datasets at 500 eV, and r²SCAN+rVV10 harder ones at 600 eV. The single points have real-space projectors, a dipole correction and on a metal a finer mesh of k-points than the relaxations. Smearing is Gaussian, of 0.15 eV on a metal and otherwise 0.03, and energies are extrapolated to none. At each density, rigid molecules with extended chains were packed from random starts, the learned potential PET-MAD-S with D3 relaxed and varied the best of those, and DFT relaxed the lowest few. The free molecule is the lowest of up to four conformers, with its chain extended. The face is a ferromagnet, with collinear spins.", "known_errors": "This kind of calculation missed our marks against measured monolayers, each of which was compared at its measured density, or else at the one with the lowest energy per molecule. For 33 layers the change of work function was off by 0.5 to 0.6 eV (69 to 87%, by the functional), mostly too negative, which is about as poor as guessing one value. Only 8 of those were measured from a clean face, and there rev-vdW-DF2 was off by 0.4 eV (56%). The tilts of 22 were off by 23° (109%), mostly too large. The thicknesses of 13 were off by 18%, and the densities of 18 by 19%, both mostly too small. The energies are unchecked. A second, harder search of 55 random layers found a packing over 0.1 eV lower for 3 of them, by up to 0.3 eV (16%). It moved their changes of work function, which depend strongly on the packing, by about 0.14 eV (12%) on average, and by up to 1.6 eV. Finer k-points moved 16 layers' energies by at most 0.02 eV (0.3% on average). The layer is a perfect crystal with at most three molecules in its cell, on a flat face. So small a cell can space the heads unevenly, which overstates a layer's crowding. A real layer has disordered chains, domains and pinholes, and may rebuild the face, as thiolates do on Cu, Ag and Au by binding adatoms. The search started from the stated form of the head, with acidic protons free to move, so another form may be lower. No barrier to forming the layer, or to its falling apart, was calculated. The energies leave out the entropy that a gas loses on binding, and any solvent, so they don't by themselves say which density forms. ", "face": {"name": "bare Co(0001)", "made": "The slab was cut from the bulk crystal, with 4 atomic layers. The lowest 2 are held at the bulk's places. It keeps the lattice constants of r²SCAN+rVV10, and was relaxed again in each layer's own cell."}, "molecule": {"formula": "C₁₂H₂₅NO₂", "smiles": "OC(=O)CCCCCCCCCCCN", "R": "11-aminoundecyl"}, "equation": "R–COOH → RCOO* + ½ H₂", "notation": "* marks what is on the face, and a negative energy is downhill from the clean face and the gas. A tilt is from the face's normal, and the thickness runs from the clean face's highest atom to each molecule's highest, both other than H, and is averaged over the cell's molecules. The change of work function is that of the vacuum level over the face, against that under the slab. The change of moment is the whole cell's spin less the clean slab's, and is uncertain by about 0.2 μB, a third of a thiolate's.", "layers": [{"molecules_per_nm²": 5.44, "area_per_molecule_Å²": 18.4, "molecules_in_the_cell": 2, "k_points": "5×10, and 4×7 in r²SCAN+rVV10", "energy_of_the_equation_per_molecule_eV": {"rev-vdW-DF2": -1.98, "r²SCAN+rVV10": -2.09, "optB88-vdW": -2.5, "BEEF-vdW": -1.37}, "energy_per_area_in_rev-vdW-DF2_eV_per_nm²": -10.8, "change_of_work_function_eV": {"rev-vdW-DF2": -2.37, "r²SCAN+rVV10": -2.39, "optB88-vdW": -2.3, "BEEF-vdW": -2.12}, "change_of_moment_per_molecule_μB": {"rev-vdW-DF2": 0.0, "r²SCAN+rVV10": 0.2, "optB88-vdW": 0.0, "BEEF-vdW": 0.0}, "work_function_of_the_clean_slab_eV": {"rev-vdW-DF2": 5.23, "r²SCAN+rVV10": 5.12, "optB88-vdW": 5.24, "BEEF-vdW": 5.14}, "tilt_of_each_tail_degrees": [24, 24], "thickness_Å": 16.5, "gauche_bonds_within_the_cell's_tails": 0, "each_molecule's_bonds_to_the_face_Å": ["O–Co 1.95, O–Co 2.01", "O–Co 1.99, O–Co 2.00"], "packings_relaxed_with_the_potential": 80, "DFT's_other_packings_above_it_eV_per_molecule": [0.01, 0.04]}, {"molecules_per_nm²": 4.76, "area_per_molecule_Å²": 21.0, "molecules_in_the_cell": 1, "k_points": "8×10, and 6×7 in r²SCAN+rVV10", "energy_of_the_equation_per_molecule_eV": {"rev-vdW-DF2": -2.02, "r²SCAN+rVV10": -2.1, "optB88-vdW": -2.53, "BEEF-vdW": -1.55}, "energy_per_area_in_rev-vdW-DF2_eV_per_nm²": -9.6, "change_of_work_function_eV": {"rev-vdW-DF2": -2.48, "r²SCAN+rVV10": -2.54, "optB88-vdW": -2.43, "BEEF-vdW": -2.25}, "change_of_moment_per_molecule_μB": {"rev-vdW-DF2": 0.0, "r²SCAN+rVV10": 0.2, "optB88-vdW": -0.1, "BEEF-vdW": 0.0}, "work_function_of_the_clean_slab_eV": {"rev-vdW-DF2": 5.23, "r²SCAN+rVV10": 5.12, "optB88-vdW": 5.24, "BEEF-vdW": 5.14}, "tilt_of_each_tail_degrees": [34], "thickness_Å": 15.2, "gauche_bonds_within_the_cell's_tails": 0, "each_molecule's_bonds_to_the_face_Å": ["O–Co 1.96, O–Co 1.99"], "packings_relaxed_with_the_potential": 77, "DFT's_other_packings_above_it_eV_per_molecule": [0.06, 0.08]}, {"molecules_per_nm²": 3.81, "area_per_molecule_Å²": 26.3, "molecules_in_the_cell": 1, "k_points": "7×10, and 5×7 in r²SCAN+rVV10", "energy_of_the_equation_per_molecule_eV": {"rev-vdW-DF2": -1.99, "r²SCAN+rVV10": -2.05, "optB88-vdW": -2.46, "BEEF-vdW": -1.6}, "energy_per_area_in_rev-vdW-DF2_eV_per_nm²": -7.6, "change_of_work_function_eV": {"rev-vdW-DF2": -1.94, "r²SCAN+rVV10": -2.01, "optB88-vdW": -1.89, "BEEF-vdW": -1.77}, "change_of_moment_per_molecule_μB": {"rev-vdW-DF2": -0.1, "r²SCAN+rVV10": 0.3, "optB88-vdW": -0.1, "BEEF-vdW": 0.0}, "work_function_of_the_clean_slab_eV": {"rev-vdW-DF2": 5.22, "r²SCAN+rVV10": 5.12, "optB88-vdW": 5.23, "BEEF-vdW": 5.14}, "tilt_of_each_tail_degrees": [46], "thickness_Å": 13.1, "gauche_bonds_within_the_cell's_tails": 0, "each_molecule's_bonds_to_the_face_Å": ["O–Co 1.97, O–Co 1.97"], "packings_relaxed_with_the_potential": 78, "DFT's_other_packings_above_it_eV_per_molecule": [0.04, 0.04]}], "between_the_densities": {"molecules_per_nm²_with_the_lowest_energy_per_molecule": {"rev-vdW-DF2": 4.76, "r²SCAN+rVV10": 4.76, "optB88-vdW": 4.76, "BEEF-vdW": 3.81}, "one_density_is_within_0.05_eV_of_the_lowest_in_every_method": false, "energy_of_each_added_molecule_eV": {"from 3.81 to 4.76 per nm²": {"rev-vdW-DF2": -2.1, "r²SCAN+rVV10": -2.3, "optB88-vdW": -2.8, "BEEF-vdW": -1.3}, "from 4.76 to 5.44 per nm²": {"rev-vdW-DF2": -1.7, "r²SCAN+rVV10": -2.0, "optB88-vdW": -2.3, "BEEF-vdW": -0.1}}, "note": "An added molecule's energy is a small difference between two layers, which magnifies their errors several times."}, "structure_of_one_layer": {"molecules_per_nm²": 4.76, "cell_Å": [[-4.927, 0.0, 0.0], [0.0, -4.267, 0.0], [0.0, 0.0, 42.0]], "atoms_Å": ["Co -3.69 -0.71 1.00 held", "Co -2.46 -1.42 3.00 held", "Co -3.68 -0.69 5.06", "Co -2.43 -1.42 7.04", "Co -1.23 -0.71 1.00 held", "Co 0.00 -1.42 3.00 held", "Co -1.25 -0.72 5.02", "Co -0.00 -1.43 6.91", "Co -2.46 -2.84 1.00 held", "Co -1.23 -3.56 3.00 held", "Co -2.49 -2.83 5.05", "Co -1.24 -3.55 6.92", "Co 0.00 -2.84 1.00 held", "Co -3.69 -3.56 3.00 held", "Co 0.01 -2.85 5.02", "Co -3.73 -3.56 7.06", "O -2.36 -1.23 8.99", "C -3.13 -0.41 9.61", "O -3.86 0.47 9.02", "C -3.25 -0.56 11.11", "C -1.96 -0.97 11.81", "C -2.17 -1.35 13.27", "C -0.88 -1.76 13.98", "C -1.09 -2.25 15.42", "C 0.21 -2.65 16.11", "C 0.02 -3.19 17.52", "C 1.33 -3.58 18.20", "C 1.15 -4.15 19.61", "C 2.48 -4.54 20.26", "C 2.32 -5.12 21.66", "N 3.62 -5.58 22.18", "H -4.03 -1.34 11.27", "H -3.66 0.38 11.52", "H -1.52 -1.83 11.26", "H -1.23 -0.15 11.73", "H -2.64 -0.51 13.82", "H -2.90 -2.19 13.33", "H -0.40 -2.57 13.40", "H -0.18 -0.91 13.98", "H -1.59 -1.45 16.00", "H -1.79 -3.11 15.42", "H 0.89 -1.78 16.14", "H 0.73 -3.41 15.49", "H -0.51 -2.44 18.14", "H -0.66 -4.07 17.49", "H 1.85 -4.33 17.57", "H 1.99 -2.70 18.24", "H 0.63 -3.40 20.24", "H 0.49 -5.03 19.57", "H 3.14 -3.66 20.31", "H 3.00 -5.29 19.63", "H 1.84 -4.35 22.31", "H 1.63 -5.99 21.63", "H 4.28 -4.80 22.19", "H 3.52 -5.91 23.14"]}, "run_times": ["rev-vdW-DF2 relaxation of a molecule in VASP, with the learned potential PET-MAD-S choosing the steps, 4 runs (40 atoms): 413 to 710 s each on 32 vCPUs (AMD EPYC).", "single points of a molecule in VASP, in rev-vdW-DF2, optB88-vdW, BEEF-vdW (40 atoms): 403 s on 32 vCPUs (AMD EPYC).", "single points of a molecule in VASP, in r²SCAN+rVV10 (40 atoms): 437 s on 32 vCPUs (AMD EPYC).", "rev-vdW-DF2 relaxation of a molecule in VASP, with the learned potential PET-MAD-S choosing the steps (2 atoms): 160 s on 8 vCPUs (AMD EPYC).", "single points of a molecule in VASP, in rev-vdW-DF2, optB88-vdW, BEEF-vdW (2 atoms): 206 s on 8 vCPUs (AMD EPYC).", "single points of a molecule in VASP, in r²SCAN+rVV10 (2 atoms): 183 s on 8 vCPUs (AMD EPYC).", "search over packings with the learned potential PET-MAD-S and D3 (106 atoms): 850 s on 32 vCPUs (AMD EPYC).", "rev-vdW-DF2 relaxation in VASP, with the learned potential PET-MAD-S choosing the steps, 9 runs (55 to 106 atoms): 4,730 to 21,064 s each on 32 vCPUs (AMD EPYC, Intel Xeon).", "rev-vdW-DF2 relaxation in VASP, with the learned potential PET-MAD-S choosing the steps, 7 runs (16 to 28 atoms): 1,381 to 7,945 s each on 16 vCPUs (AMD EPYC).", "single points in VASP, in rev-vdW-DF2, optB88-vdW, BEEF-vdW, with spin, 8 runs (16 to 106 atoms): 2,452 to 12,436 s each on 32 vCPUs (AMD EPYC).", "single points in VASP, in r²SCAN+rVV10, with spin, 6 runs (16 to 106 atoms): 4,283 to 18,385 s each on 32 vCPUs (AMD EPYC, Intel Xeon).", "search over packings with the learned potential PET-MAD-S and D3, 2 runs (55 to 59 atoms): 300 to 318 s each on 16 vCPUs (AMD EPYC)."]}